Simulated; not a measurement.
{"formula": "Rb2VPoSe2", "space_group": "C2/m", "property": "magnetic ordering temperature, exchange couplings and magnons", "method": {"name": "r²SCAN linear response, with a classical Monte Carlo", "program": "The DFT code and UppASD 6.0.2", "known_error": "On insulators it came within a fifth of the measured ordering temperature for 10 of 16 in our first test, but within a quarter for only 3 of 11 in a second, where it gave 0.5 to 5 times the measured one."}, "notes": ["These values belong to the calculated collinear order, which may well not be the real one, and another order would have others.", "The spins are turned slightly, with all the electrons free to relax, and the energy is mapped on E = −Σ J e·e over pairs of unit vectors, so a positive J favours parallel spins.", "The response is on a k-mesh of 45 points, with 252 empty bands and a smearing of 0.05 eV.", "The model leaves out anisotropy, which can hold a collinear order against a small gain.", "The Curie–Weiss temperature is much rougher than an ordering temperature, and can have the wrong sign where couplings compete.", "A coupling's neighbours are the number of such pairs that an atom of its first site has, on average.", "With the same couplings, quantum spins S would have mean-field and Curie–Weiss temperatures (S + 1)/S times as large as these classical ones.", "The values leave out spin–orbit coupling.", "The remaining notes are on the crystal's structure and ground state.", "Nearly all the compounds of Po from which the hull is built are copies of like elements' compounds, so a missing competing phase is likelier than usual.", "Without a U, the gap in r²SCAN+rVV10 of a compound with moments on an open d shell can be several times too narrow.", "r²SCAN+rVV10 can choose the wrong magnetic order, or give one to a crystal that really has none."], "caution": "Some of these results are doubtful; see the notes after them.", "structure": {"cell": {"a": 13.989, "b": 7.353, "c": 10.239, "beta": 125.31}, "sites": [["Rb", "4i", 0.0762, 0, 0.3569], ["Rb", "4i", 0.2715, 0, 0.1534], ["V", "4i", 0.395, 0, 0.84], ["Po", "4i", 0.4008, 0, 0.592], ["Se", "4g", 0, 0.2437, 0], ["Se", "4i", 0.2092, 0, 0.7735]], "relaxed_in": "r²SCAN+rVV10", "starting_structure": "a guess, made by putting other elements into another crystal's structure, with its cell estimated from like compounds, by learned potentials and a fit to DFT's volumes"}, "values": {"neel_temperature_K": null, "mean_field_temperature_K": null, "curie_weiss_temperature_K": -287, "model_keeps_the_order": false, "magnon_bandwidth_meV": null, "mean_spins_within_spheres_μB": {"V": 0.53}, "chief_couplings": [{"pair": "V–V", "distance_Å": 2.87, "neighbours": 1, "spins": "opposed", "J_meV": -71.0}, {"pair": "V–V", "distance_Å": 7.35, "neighbours": 2, "spins": "opposed", "J_meV": -0.5}, {"pair": "V–V", "distance_Å": 7.9, "neighbours": 2, "spins": "parallel", "J_meV": -0.24}, {"pair": "V–V", "distance_Å": 7.9, "neighbours": 4, "spins": "half opposed", "J_meV": -0.06}, {"pair": "V–V", "distance_Å": 8.99, "neighbours": 1, "spins": "parallel", "J_meV": -0.7}]}, "ground_state": {"method": "r²SCAN+rVV10", "program": "dft", "energy_above_hull_meV_per_atom": 63, "magnetic_order": "antiferromagnetic"}, "notes_on_the_results": {"notes": ["In this calculation it is an insulator.", "All of one atom's couplings add up to: V +71.5 meV. In such a sum each counts as positive where it favours this order. The model fades them out between 7 and 14 Å, and each sum is of the faded ones, though the chief couplings are given whole. In the model, parallel spins lie 73 meV per spin above this order, with the structure held.", "Cooled in UppASD, the model ends in a spiral or canted state, 0.11 meV per spin below this order. That gain is 0.3% of the cooled state's energy. In that state the V–V pairs at 8.99 Å that are parallel in this order have a mean cosine of −0.94, and the V–V pairs at 10.24 Å that are opposed in this order have a mean cosine of +0.94.", "In a classical Monte Carlo (UppASD) it is disordered even at a twenty-fifth of the 278 K of mean field, so no ordering temperature or magnons are given. Its couplings of over a twentieth of the strongest join the spins only into small groups.", "The remaining notes are on the crystal's structure and ground state.", "The crystal's relaxation began in space group P-1 with 12 atoms in the primitive cell, and ended within 0.03 Å of the higher symmetry of space group C2/m.", "The ground state's band edges weren't searched for again with spin–orbit coupling, so its gap with that may be too wide."]}, "run_times": {"this_property": ["r²SCAN single point (24 atoms, 18 k-points, spin-polarised, light settings): 56 s on 16 vCPUs (Intel Xeon).", "r²SCAN single point with exchange couplings (24 atoms, 45 k-points, spin-polarised): 19 min on 32 vCPUs (Intel Xeon).", "UppASD, classical Heisenberg Monte Carlo temperature scan with the model's ground state (4 spins and 114 couplings per cell, supercells of some thousands of spins): 25 s on 16 vCPUs (AMD EPYC).", "Together these used 10 vCPU-hours."]}}